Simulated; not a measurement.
{"series": "Pd in place of Cu at the dislocations of Cu", "what_changes": "the dislocation", "about": "These values are gathered from the members' own records, and the series may have further members that aren't given here. A pair of members is compared in the methods that have both. The methods disagree on it if two put it in opposite orders, each by more than any stated margin, and it's otherwise too close to tell if one is within that margin. Signs are counted likewise. A percentage is null where the mean size is within the margin. Agreement between methods doesn't show that they're right.", "quantities": [{"quantity": "the binding energy at the best place found, in eV (positive for attraction)", "methods_and_checks": ["Plane-wave PAW DFT, on periodic arrays of dislocations 1 to 4 nm apart. PBEsol relaxed the structures, or RPBE those of Fe, Co and Ni, and the other methods are single points. This kind of calculation narrowly missed its check against measurements. r²SCAN gave 9 of 13 bindings within a factor of 1.5 (median error 18%), while H in Al, N in Fe, O in Ta and Ag in Al were 36 to 70% too weak. Differences between like cases had 13 of 16 signs right, but a median error of 53%, where 50% was allowed. That covers only the hosts Al, Fe, Ni, Cu, Ag, Ta and W."], "members": [{"member": "1/2⟨110⟩ 60° dislocation", "RPBE": 0.13}, {"member": "1/2⟨110⟩ edge dislocation", "RPBE": 0.11}]}]}